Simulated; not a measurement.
{"series": "Wet etching of SiH₃–SiH₃ by HF", "what_changes": "the number of explicit waters", "about": "These values are gathered from the members' own records, and the series may have further members that aren't given here. A pair of members is compared in the methods that have both. The methods disagree on it if two put it in opposite orders, each by more than any stated margin, and it's otherwise too close to tell if one is within that margin. Signs are counted likewise. A percentage is null where the mean size is within the margin. Agreement between methods doesn't show that they're right.", "quantities": [{"quantity": "the free-energy barrier at 25 °C, in kJ/mol, as the largest rise from the separate reactants, their complex or an intermediate", "methods_and_checks": ["Each cluster is a free molecule, whose name gives the bond that breaks after a dash, or as atoms 1 and 2 of its SMILES, and one step's rate isn't a film's etch rate. The functionals' values are def2-TZVPD single points by PySCF 2.15.1, in SMD water unless another continuum is named, on B3LYP-D4's structures, which a learned potential proposed, and with B3LYP-D4's vibrations. Any CCSD(T) is Psi4 1.11's DLPNO, with MP2's correction to the basis limit and ωB97M-V's solvation. The separate reactants are the cluster alone, and the etchant with its waters, each at 1 mol/L but for water, which is pure. Every method's barrier is along the path whose top is the lowest found by ωB97M-V, though it may start from a minimum beside that path, and every method's highest free energy is on that same path, which needn't be the lowest by the other methods. These calculations missed their check against measurements. ωB97M-V's barriers are 13 kJ/mol (17%) off on average for molecules in water, and order 49 of 53 clearly different pairs rightly, but its differences are about as far off as the measured ones are large. Against films' etch rates it's 27 kJ/mol (30%) off for Si, Ge and their compounds, and 44 (54%) too low for metals' oxides. It orders only 24 of 35 clear pairs of films rightly, and wrongly makes nitride faster than silica in dilute HF, and Ge slower than Si in H₂O₂."], "members": [{"member": "no further water molecules", "note": "Direct.", "ωB97M-V": 186.9, "PBE0-D3(BJ)": 184.6, "r²SCAN-D4": 171.3, "LC-ωPBE-D3(BJ)": 189.6, "CCSD(T)": 200.9, "ωB97M-V in C-PCM": 189.7}, {"member": "1 further water molecule", "note": "Direct. Its record lists a doubt.", "ωB97M-V": 146.4, "PBE0-D3(BJ)": 149.0, "r²SCAN-D4": 145.3, "LC-ωPBE-D3(BJ)": 157.1, "CCSD(T)": 160.4, "ωB97M-V in C-PCM": 173.1}, {"member": "2 further water molecules", "note": "Associative.", "ωB97M-V": 114.6, "PBE0-D3(BJ)": 113.7, "r²SCAN-D4": 109.6, "LC-ωPBE-D3(BJ)": 124.6, "CCSD(T)": 131.4, "ωB97M-V in C-PCM": 137.0}, {"member": "3 further water molecules", "note": "Associative.", "ωB97M-V": 108.3, "PBE0-D3(BJ)": 107.5, "r²SCAN-D4": 104.2, "LC-ωPBE-D3(BJ)": 120.4, "CCSD(T)": 124.0, "ωB97M-V in C-PCM": 120.0}, {"member": "4 further water molecules", "note": "Associative. Its record lists a doubt.", "ωB97M-V": 97.9, "PBE0-D3(BJ)": 104.4, "r²SCAN-D4": 97.7, "LC-ωPBE-D3(BJ)": 113.3, "CCSD(T)": 109.3, "ωB97M-V in C-PCM": 106.7}, {"member": "6 further water molecules", "note": "Associative.", "ωB97M-V": 94.1, "PBE0-D3(BJ)": 102.7, "r²SCAN-D4": 96.3, "LC-ωPBE-D3(BJ)": 110.9, "CCSD(T)": 103.9, "ωB97M-V in C-PCM": 103.7}], "agreement": {"margin": 4.0, "all methods": {"on_each_member's_sign": {"agree": 6, "disagree": 0}, "on_each_pair's_order": {"agree": 13, "disagree": 0, "too_close_to_tell": 2}}, "PBE0-D3(BJ) against ωB97M-V": {"on_each_member's_sign": {"agree": 6, "disagree": 0}, "on_each_pair's_order": {"agree": 13, "disagree": 0, "too_close_to_tell": 2}, "mean_difference": 2.28, "mean_absolute_difference_as_percent_of_the_mean_size": 2.9, "mean_absolute_difference_in_changes_between_members_as_percent_of_their_mean_size": 13.0}, "r²SCAN-D4 against ωB97M-V": {"on_each_member's_sign": {"agree": 6, "disagree": 0}, "on_each_pair's_order": {"agree": 14, "disagree": 0, "too_close_to_tell": 1}, "mean_difference": -3.97, "mean_absolute_difference_as_percent_of_the_mean_size": 3.8, "mean_absolute_difference_in_changes_between_members_as_percent_of_their_mean_size": 17.3}, "LC-ωPBE-D3(BJ) against ωB97M-V": {"on_each_member's_sign": {"agree": 6, "disagree": 0}, "on_each_pair's_order": {"agree": 14, "disagree": 0, "too_close_to_tell": 1}, "mean_difference": 11.3, "mean_absolute_difference_as_percent_of_the_mean_size": 9.0, "mean_absolute_difference_in_changes_between_members_as_percent_of_their_mean_size": 14.3}, "CCSD(T) against ωB97M-V": {"on_each_member's_sign": {"agree": 6, "disagree": 0}, "on_each_pair's_order": {"agree": 14, "disagree": 0, "too_close_to_tell": 1}, "mean_difference": 13.6, "mean_absolute_difference_as_percent_of_the_mean_size": 10.9, "mean_absolute_difference_in_changes_between_members_as_percent_of_their_mean_size": 7.8}, "ωB97M-V in C-PCM against ωB97M-V": {"on_each_member's_sign": {"agree": 6, "disagree": 0}, "on_each_pair's_order": {"agree": 14, "disagree": 0, "too_close_to_tell": 1}, "mean_difference": 13.7, "mean_absolute_difference_as_percent_of_the_mean_size": 11.0, "mean_absolute_difference_in_changes_between_members_as_percent_of_their_mean_size": 26.4}}}, {"quantity": "the path's highest free energy above the separate reactants at 25 °C, in kJ/mol", "methods_and_checks": ["Each cluster is a free molecule, whose name gives the bond that breaks after a dash, or as atoms 1 and 2 of its SMILES, and one step's rate isn't a film's etch rate. The functionals' values are def2-TZVPD single points by PySCF 2.15.1, in SMD water unless another continuum is named, on B3LYP-D4's structures, which a learned potential proposed, and with B3LYP-D4's vibrations. Any CCSD(T) is Psi4 1.11's DLPNO, with MP2's correction to the basis limit and ωB97M-V's solvation. The separate reactants are the cluster alone, and the etchant with its waters, each at 1 mol/L but for water, which is pure. Every method's barrier is along the path whose top is the lowest found by ωB97M-V, though it may start from a minimum beside that path, and every method's highest free energy is on that same path, which needn't be the lowest by the other methods. These calculations missed their check against measurements. ωB97M-V's barriers are 13 kJ/mol (17%) off on average for molecules in water, and order 49 of 53 clearly different pairs rightly, but its differences are about as far off as the measured ones are large. Against films' etch rates it's 27 kJ/mol (30%) off for Si, Ge and their compounds, and 44 (54%) too low for metals' oxides. It orders only 24 of 35 clear pairs of films rightly, and wrongly makes nitride faster than silica in dilute HF, and Ge slower than Si in H₂O₂."], "members": [{"member": "no further water molecules", "ωB97M-V": 186.9, "PBE0-D3(BJ)": 184.6, "r²SCAN-D4": 171.3, "LC-ωPBE-D3(BJ)": 189.6, "CCSD(T)": 200.9, "ωB97M-V in C-PCM": 189.7}, {"member": "1 further water molecule", "ωB97M-V": 146.4, "PBE0-D3(BJ)": 149.0, "r²SCAN-D4": 145.3, "LC-ωPBE-D3(BJ)": 157.1, "CCSD(T)": 160.4, "ωB97M-V in C-PCM": 173.1}, {"member": "2 further water molecules", "ωB97M-V": 114.6, "PBE0-D3(BJ)": 113.7, "r²SCAN-D4": 109.6, "LC-ωPBE-D3(BJ)": 124.6, "CCSD(T)": 131.4, "ωB97M-V in C-PCM": 137.0}, {"member": "3 further water molecules", "ωB97M-V": 108.3, "PBE0-D3(BJ)": 107.5, "r²SCAN-D4": 104.2, "LC-ωPBE-D3(BJ)": 120.4, "CCSD(T)": 124.0, "ωB97M-V in C-PCM": 120.0}, {"member": "4 further water molecules", "ωB97M-V": 97.9, "PBE0-D3(BJ)": 104.4, "r²SCAN-D4": 97.7, "LC-ωPBE-D3(BJ)": 113.3, "CCSD(T)": 109.3, "ωB97M-V in C-PCM": 106.7}, {"member": "6 further water molecules", "ωB97M-V": 94.1, "PBE0-D3(BJ)": 102.7, "r²SCAN-D4": 96.3, "LC-ωPBE-D3(BJ)": 110.9, "CCSD(T)": 103.9, "ωB97M-V in C-PCM": 103.7}], "agreement": {"margin": 4.0, "all methods": {"on_each_member's_sign": {"agree": 6, "disagree": 0}, "on_each_pair's_order": {"agree": 13, "disagree": 0, "too_close_to_tell": 2}}, "PBE0-D3(BJ) against ωB97M-V": {"on_each_member's_sign": {"agree": 6, "disagree": 0}, "on_each_pair's_order": {"agree": 13, "disagree": 0, "too_close_to_tell": 2}, "mean_difference": 2.28, "mean_absolute_difference_as_percent_of_the_mean_size": 2.9, "mean_absolute_difference_in_changes_between_members_as_percent_of_their_mean_size": 13.0}, "r²SCAN-D4 against ωB97M-V": {"on_each_member's_sign": {"agree": 6, "disagree": 0}, "on_each_pair's_order": {"agree": 14, "disagree": 0, "too_close_to_tell": 1}, "mean_difference": -3.97, "mean_absolute_difference_as_percent_of_the_mean_size": 3.8, "mean_absolute_difference_in_changes_between_members_as_percent_of_their_mean_size": 17.3}, "LC-ωPBE-D3(BJ) against ωB97M-V": {"on_each_member's_sign": {"agree": 6, "disagree": 0}, "on_each_pair's_order": {"agree": 14, "disagree": 0, "too_close_to_tell": 1}, "mean_difference": 11.3, "mean_absolute_difference_as_percent_of_the_mean_size": 9.0, "mean_absolute_difference_in_changes_between_members_as_percent_of_their_mean_size": 14.3}, "CCSD(T) against ωB97M-V": {"on_each_member's_sign": {"agree": 6, "disagree": 0}, "on_each_pair's_order": {"agree": 14, "disagree": 0, "too_close_to_tell": 1}, "mean_difference": 13.6, "mean_absolute_difference_as_percent_of_the_mean_size": 10.9, "mean_absolute_difference_in_changes_between_members_as_percent_of_their_mean_size": 7.8}, "ωB97M-V in C-PCM against ωB97M-V": {"on_each_member's_sign": {"agree": 6, "disagree": 0}, "on_each_pair's_order": {"agree": 14, "disagree": 0, "too_close_to_tell": 1}, "mean_difference": 13.7, "mean_absolute_difference_as_percent_of_the_mean_size": 11.0, "mean_absolute_difference_in_changes_between_members_as_percent_of_their_mean_size": 26.4}}}]}